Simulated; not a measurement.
{"property": "cleavage with guests", "host": "Cu", "host_structure": "fcc", "plane": "(1 1 1)", "guest": "Li on Cu sites", "coverage": "4.52 per nm², which is 1 in 4 of the plane's own cells", "series": ["The cleavage of fcc Cu on (1 1 1), with guests on Cu sites, 1 in 4 cells", "The cleavage of fcc Cu on (1 1 1), with Li on Cu sites"], "definition": "The guests lie in an ordered sheet at the cut. The work of separation is the energy to part the crystal at a cut, per unit area, and so is the sum of the two new faces' energies. The rigid one moves the two sides apart with no atom relaxed, and the traction is its slope with the opening. The relaxed work's change for each guest is the guest's energy on the new face less that in the crystal, which is the segregation energy in Rice and Wang's theory of embrittlement. A negative one weakens the crystal. The number of guests is fixed, as in a fast fracture, and every cell is neutral. The relaxed work takes them from their lowest form in the crystal to their lowest on a face, and the rigid one parts the crystal as it has relaxed around them. The rigid values are those of one cut. The cut one layer further along, or one that leaves the guests on the other half, can be weaker. Other defects of the same atoms in the crystal, such as an interstitial guest beside a vacancy, weren't searched, and may be lower. The z axis is the plane's normal, so a slab's upper face is (1 1 1).", "method": "r²SCAN in VASP 6.6.1 (a patched build), on 28 sites that are 14.4 Å thick, in a cell of 5.05 × 5.05 Å at 60°, with about 12.5 Å of vacuum once they're apart. The learned potential PET-MAD ranked the plane's cuts, of which r²SCAN's lowest was taken, and searched the clean faces for a reconstruction in this cell. It then relaxed the guest from the faces' outermost Cu sites, and from each sort of Cu site in the crystal, in 22 relaxations. r²SCAN relaxed the lowest forms, and every value and structure here is DFT's. In the crystal the plane's lattice and the cell's lean were held, and its height relaxed on the coarser mesh, so the traction at no opening isn't quite zero. The guest was given no moment of its own in its relaxations. Proposed forms in which a layer peels off, or a whole dense plane of a clean face slides onto other sites, were left out, since in a metastable crystal they begin another phase. The slab's middle, with 4 of its atoms, was held as in the crystal. The rest was relaxed on 36 k-points, and the energy is on 108 k-points, with Methfessel–Paxton smearing of 0.3 eV and, where its faces differ, a dipole correction. A relaxation had that only if the slab has a gap and its two vacuum levels differ by over 1 eV. The closed cell has the same points in the plane, and its cut was opened by lengthening its third vector, with fewer points along that as it opens, which can move the curve's tail by up to 3% of the work. All values are from plane waves to 600 eV and the PAW datasets Cu_GW and Li_sv_GW. Stresses were corrected for the basis's Pulay stress. The clean cells were run without spin. PBEsol, RPBE and r²SCAN+rVV10 repeated the key energies, and the traction at r²SCAN's peak, as single points on its structures, strained to their own lattices, but for r²SCAN+rVV10, which is on r²SCAN's. The other functionals had the starting moments of r²SCAN's magnetic states, and tried no others. Bader's charges are from critic2. Neighbours are listed out to 3.08 Å, or to 1.22 times the nearest one's distance if that is more, and gaps are those on the k-mesh. There is no spin–orbit coupling, zero-point motion or temperature.", "known_errors": "On the cases calculated so far, the main method missed its check against published measurements, most of them taken from abstracts or at second hand: against solutes' measured enthalpies of segregation to elements' surfaces, the sign was right in 63 of 69. The size was off by 85% (0.33 eV) at the median of 30, and typically 1.7 times the measured one, and the order was right in 87% of the pairs whose measurements differ by over 30%. In a few tests, a finer k-mesh, a thicker slab or single points in a second code, our DFT code, moved a guest's change in the relaxed work by about 0.01 eV, or under 1% of its cell's work. A harder search of 9 random cases moved none by over 0.01 eV. Those forms are included, but a face, or a guest on a site, may have a lower one too. The changes in the rigid work and the traction depend far more on the guest's form, and on how it lies to the cut: with N in AlN, two equally low forms give the first as 0.0 and −1.0 eV. ", "change_in_the_relaxed_work_eV_per_guest": {"r2SCAN": -0.41, "PBEsol": -0.39, "RPBE": -0.2, "r2SCAN+rVV10": -0.5}, "agreement_on_that_change": "The methods agree on the sign. They span 0.3 eV, or 80% of their mean size.", "change_in_the_relaxed_work_percent": {"r2SCAN": -9.5, "PBEsol": -8.7, "RPBE": -6.0, "r2SCAN+rVV10": -9.8}, "change_in_the_rigid_work_eV_per_guest": {"r2SCAN": -0.19, "PBEsol": -0.21, "RPBE": -0.11, "r2SCAN+rVV10": -0.27}, "change_in_the_peak_traction_percent": {"r2SCAN": -7.5, "PBEsol": -7.4, "RPBE": -6.9, "r2SCAN+rVV10": -7.9}, "agreement_on_the_traction's_change": "The methods agree on the sign. They span 1 percentage points, or 13% of their mean size.", "relaxed_work_of_separation_J_per_m2": {"with_guests": {"r2SCAN": 2.85, "PBEsol": 3.0, "RPBE": 2.09, "r2SCAN+rVV10": 3.36}, "clean": {"r2SCAN": 3.14, "PBEsol": 3.29, "RPBE": 2.22, "r2SCAN+rVV10": 3.72}}, "peak_traction_GPa": {"with_guests": {"r2SCAN": 20.6, "PBEsol": 22.0, "RPBE": 16.1, "r2SCAN+rVV10": 22.2}, "clean": {"r2SCAN": 22.2, "PBEsol": 23.7, "RPBE": 17.3, "r2SCAN+rVV10": 24.0}}, "cut": {"bonds_broken_in_the_cell": "12 Cu–Cu of 2.53 Å", "outermost_atoms": "4 Cu on both faces", "gap_between_its_atomic_planes_ang": 2.06}, "perfect_crystal_r2SCAN": {"space_group": "Fm-3m (225)", "conventional_cell_to_which_the_indices_refer": {"a_ang": 3.573}, "atoms": [{"element": "Cu", "neighbours_ang": "12 Cu at 2.527", "bader_charge_e": 0.0}]}, "guest_in_the_crystal_r2SCAN": {"distance_from_the_cut's_middle_ang": 1.04, "neighbours_ang": "6 Cu at 2.527, 6 Cu at 2.543", "bader_charge_e": 0.84, "expansion_along_the_normal_ang": 0.02, "starts_on_the_coarser_mesh": [{"start": "one of the search's", "ended": "as the one given"}], "structure": {"cell_ang": [[5.053, 0.0, 0.0], [2.527, 4.376, 0.0], [-2.527, -1.459, 14.459]], "atoms_ang": ["Cu 1.263 0.729 1.010", "Cu 2.525 1.458 3.097", "Cu 3.790 2.188 5.161", "Cu 5.052 2.917 7.228", "Cu 6.317 3.647 9.271", "Cu 7.575 4.374 11.347", "Cu 2.522 2.920 1.047", "Cu 3.790 3.649 3.097", "Cu 5.052 4.377 5.166", "Cu 6.317 5.107 7.228", "Cu 7.578 5.836 9.296", "Cu 8.844 6.570 11.347", "Cu 10.107 7.294 13.426", "Cu 3.790 0.724 1.047", "Cu 5.055 1.458 3.097", "Cu 6.317 2.187 5.166", "Cu 7.581 2.917 7.228", "Cu 8.844 3.645 9.296", "Cu 10.112 4.374 11.347", "Cu 11.370 5.106 13.426", "Cu 5.058 2.920 1.047", "Cu 6.317 3.647 3.122", "Cu 7.581 4.377 5.166", "Cu 8.844 5.106 7.232", "Cu 10.109 5.836 9.296", "Cu 11.370 6.565 11.383", "Cu 12.634 7.294 13.426", "Li 8.844 5.106 13.426"]}}, "guest_on_a_face_r2SCAN": {"face": "upper", "height_over_the_host's_outermost_atom_ang": 0.81, "neighbours_ang": "6 Cu at 2.654, 3 Cu at 3.147", "bader_charge_e": 0.87, "work_function_eV": {"upper_face": 3.93, "lower_face": 4.85}, "starts_on_the_coarser_mesh": [{"start": "one of the search's", "ended": "as the one given"}], "structure": {"cell_ang": [[5.053, 0.0, 0.0], [2.527, 4.376, 0.0], [0.0, 0.0, 24.9]], "atoms_ang": ["Cu 1.264 0.729 6.287", "Cu 2.527 1.458 8.331", "Cu 3.790 2.188 10.381", "Cu 5.054 2.917 12.439", "Cu 6.317 3.647 14.497", "Cu 7.597 4.386 16.551", "Cu 2.527 2.917 6.286", "Cu 3.790 3.647 8.331", "Cu 5.052 4.377 10.382", "Cu 6.317 5.106 12.439", "Cu 7.580 5.835 14.494", "Cu 8.844 6.545 16.551", "Cu 10.108 7.293 18.538", "Cu 3.790 0.730 6.286", "Cu 5.054 1.458 8.331", "Cu 6.317 2.186 10.382", "Cu 7.580 2.917 12.439", "Cu 8.844 3.647 14.494", "Cu 10.090 4.386 16.551", "Cu 11.370 5.107 18.538", "Cu 5.053 2.917 6.286", "Cu 6.317 3.647 8.335", "Cu 7.582 4.377 10.382", "Cu 8.844 5.106 12.439", "Cu 10.107 5.835 14.494", "Cu 11.370 6.564 16.539", "Cu 12.632 7.293 18.538", "Li 8.844 5.106 19.349"]}}, "clean_slab_r2SCAN": {"work_function_eV": 4.85, "largest_move_from_the_crystal's_sites_ang": 0.03}, "rigid_opening_with_guests_r2SCAN": {"columns": ["opening_ang", "energy_J_per_m2", "traction_GPa"], "rows": ["0 | 0.0 | -0.03", "0.25 | 0.243 | 16.9", "0.45 | 0.626 | 20.4", "0.52 | 0.77 | 20.6", "0.65 | 1.035 | 20.0", "0.9 | 1.5 | 17.1", "1.4 | 2.177 | 10.3", "2.2 | 2.72 | 4.18", "apart | 3.008 | –"]}, "rigid_opening_clean_r2SCAN": {"columns": ["opening_ang", "energy_J_per_m2", "traction_GPa"], "rows": ["0 | 0.0 | -0.19", "0.25 | 0.274 | 18.7", "0.45 | 0.694 | 22.2", "0.65 | 1.133 | 21.2", "0.9 | 1.622 | 17.8", "1.4 | 2.318 | 10.5", "2.2 | 2.866 | 4.09", "apart | 3.148 | –"]}, "run_times": ["r²SCAN relaxation of the crystal, in VASP (1 atoms): 227 s on 16 vCPUs (AMD EPYC).", "a search of cuts and their faces on the learned potential PET-MAD (7 atoms): 66 s on 16 vCPUs (Intel Xeon).", "r²SCAN relaxation of a slab, in VASP (7 atoms): 104 s on 16 vCPUs (AMD EPYC).", "r²SCAN relaxation of a slab, from a shake, in VASP (7 atoms): 236 s on 16 vCPUs (AMD EPYC).", "a search of faces in a wider cell on the learned potential PET-MAD (28 atoms): 185 s on 16 vCPUs (AMD EPYC).", "r²SCAN relaxation of a slab, in VASP, 2 runs (28 atoms): 208 to 786 s each on 32 vCPUs (AMD EPYC).", "r²SCAN relaxation of a slab, from a shake, in VASP (28 atoms): 1,334 s on 32 vCPUs (AMD EPYC).", "a search of a guest's sites on the learned potential PET-MAD (28 atoms): 110 s on 16 vCPUs (Intel Xeon).", "r²SCAN single point of the closed cell, in VASP, 3 runs (28 atoms): 262 to 1,011 s each on 32 vCPUs (AMD EPYC, Intel Xeon).", "r²SCAN single point of a slab, in VASP, 4 runs (28 atoms): 342 to 851 s each on 32 vCPUs (AMD EPYC, Intel Xeon).", "r²SCAN single point of a partly opened cut, in VASP, 13 runs (28 atoms): 322 to 752 s each on 32 vCPUs (AMD EPYC, Intel Xeon).", "PBEsol relaxation of the crystal, in VASP (1 atoms): 38 s on 16 vCPUs (AMD EPYC).", "PBEsol single point of the closed cell, in VASP, 2 runs (28 atoms): 327 to 480 s each on 32 vCPUs (AMD EPYC, Intel Xeon).", "PBEsol single point of a slab, in VASP, 4 runs (28 atoms): 214 to 338 s each on 32 vCPUs (AMD EPYC, Intel Xeon).", "PBEsol single point of a partly opened cut, in VASP, 2 runs (28 atoms): 206 to 332 s each on 32 vCPUs (AMD EPYC).", "RPBE relaxation of the crystal, in VASP (1 atoms): 43 s on 16 vCPUs (AMD EPYC).", "RPBE single point of the closed cell, in VASP, 2 runs (28 atoms): 441 to 572 s each on 32 vCPUs (AMD EPYC).", "RPBE single point of a slab, in VASP, 4 runs (28 atoms): 289 to 467 s each on 32 vCPUs (AMD EPYC).", "RPBE single point of a partly opened cut, in VASP, 2 runs (28 atoms): 268 to 403 s each on 32 vCPUs (AMD EPYC, Intel Xeon).", "r²SCAN+rVV10 single point of the closed cell, in VASP, 2 runs (28 atoms): 982 to 1,138 s each on 32 vCPUs (AMD EPYC).", "r²SCAN+rVV10 single point of a slab, in VASP, 4 runs (28 atoms): 451 to 774 s each on 32 vCPUs (AMD EPYC, Intel Xeon).", "r²SCAN+rVV10 single point of a partly opened cut, in VASP, 2 runs (28 atoms): 398 to 475 s each on 32 vCPUs (AMD EPYC, Intel Xeon).", "r²SCAN relaxation of the crystal with its guest, in VASP (28 atoms): 427 s on 32 vCPUs (AMD EPYC)."]}